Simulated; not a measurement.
{"material": "I4/mcm Mo₅Si₃(101) on R-3m Ba₃P₂O₈(0001)", "family": "metals on semiconductors and insulators", "design": {"substrate": "Ba3P2O8", "film": "Mo5Si3", "fit": 1}, "method": "One abrupt interface between two stoichiometric slabs in vacuum, at 0 K, with the film strained to the substrate. Indices are on the axes of each space group's standard setting. Each crystal was relaxed beforehand in r²SCAN+rVV10 in VASP. The learned potential PET-MAD ranked its faces and endings, and with D3 chose the arrangement, and but for magnetic metals and some other magnets set the film's thinning and inner displacements and each slab's far face, which DFT holds as they are. r²SCAN+rVV10 in our DFT code (PAW, 480 eV, dipole correction) relaxed up to 6 Å on each side of the interface, and the same atoms of each slab alone, for up to three pairs of endings. The values are those of the pair with the highest work of separation less the cost of its two cuts, which is the potential's less what the bare slabs gain in DFT. Band edges are those of the unstrained bulk crystals in HSE06, plus any spin–orbit shift from r²SCAN in VASP, lined up by the atoms' potentials in each slab's middle, and followed to the interface along any field there.", "check_against_measurements": {"summary": "The barriers were compared with published measurements on 249 pairs, whatever face was measured and with a pair's two barriers related by its measured gap, and were 0.45 eV off for electrons and 0.53 for holes (root mean square), with the largest misses on wide gaps. Their differences between two substrates under one metal beat predicting none, though for electrons only narrowly without the gaps of over 5 eV, but those between two metals on one substrate didn't: they were 0.44 eV off against 0.38, though 70% of those measured at 0.2 eV or more had the right sign. The works were compared with those of 62 pairs, mostly from liquid drops on ceramics or glass and then raised by 28% (the median by which the solid metals' calculated surface energies exceed their liquids' measured surface tensions), and were 0.76 J/m² too high on average, most of all on nitrides, SiC and diamond, and their differences were worse than predicting none (1.04 against 0.54 J/m²). The dipole is unchecked. Where two metals' barriers were calculated to differ by 0.65 eV or more, the measured difference was typically a third of that, so a ranking of metals is the calculation's, and may not hold in real contacts. The 25 electron barriers that were calculated at 0.6 eV or less, with 1.5 eV or more for holes, were 0.5 eV too low on average. About a fifth of the library was added after this comparison: most of its magnets, ordered alloys and semimetals, every crystal of over 24 atoms, and those with Pr, Nd or a noble gas. Eleven electron barriers with those metals, seven of them Cr's, were then 0.77 eV off, or 0.43 without Cr on BN, which was 2.2 eV too low. Three more were stopped unfinished.", "properties": {"electron barrier": {"bar": "missed, with an error in a change of substrate of 0.63 eV, against a bar of 0.40 and 1.31 for predicting no change", "least_change_taken_as_resolved": "0.65 eV"}, "hole barrier": {"bar": "missed, with an error in a change of substrate of 0.80 eV, against a bar of 0.40 and 1.71 for predicting no change", "least_change_taken_as_resolved": "0.8 eV"}}, "failed": {"a barrier's change between two metals on one substrate": "an error of 0.44 eV, against a bar of 0.40 and 0.38 for predicting no change", "work of separation": "an error in a change of 1.04 J/m², against a bar of 0.45 and 0.54 for predicting no change"}}, "known_limit": "Against measurements of liquid metals on crystals with a gap, this method's works of separation did worse than predicting no change. They are those of ideal, clean faces, and can be many times the measured ones, above all on diamond, SiC and nitrides. Our DFT code often warns that a k-mesh, which is shifted off Γ, lacks the crystal's symmetry. For 107 bulk crystals with that warning, the HSE06 gaps were within 0.1 eV of VASP's. Its effect on the slabs is untested.", "warnings": ["Nothing tests whether the two crystals would react, or whether this interface could be grown. Other faces, endings or oxygen contents can give very different values."], "caution": "Some of these results are doubtful; see the notes after them.", "substrate": {"formula": "Ba3P2O8", "space_group": "R-3m", "lattice_lengths_A": [5.575, 5.575, 20.902], "face": "(0001)", "cells_in_the_ending": 1, "outer_planes_before_relaxing": "Ba, O₃ at 0.5 Å, P at 1.1 Å, BaO₂ at 2.6 Å", "hse06_gap_eV": 7.06, "r2scan_rvv10_gap_without_spin_orbit_coupling_eV": 5.98, "spin_orbit_coupling_included": true, "bare_ionisation_energy_eV": 5.31, "bare_electron_affinity_eV": -1.75}, "film": {"formula": "Mo5Si3", "space_group": "I4/mcm", "lattice_lengths_A": [9.634, 9.634, 4.892], "face": "(101)", "cells_in_the_ending": 1, "outer_planes_before_relaxing": "Mo, MoSi at 0.5 Å, Mo₂Si at 0.8 Å, Si at 1.1 Å", "note": "The lattice lengths are the unstrained crystal's, and the bare levels the strained film's.", "bare_work_function_eV": 4.51}, "fit": "2 cells of Mo₅Si₃(101) on 4 of Ba₃P₂O₈(0001), with [010] along [10-10], in 107.7 Å² and 252 atoms; the film is strained by +3.2% and +0.2% in the plane and −1.1% along its normal", "values": {"electron_barrier_eV": 2.97, "hole_barrier_eV": 4.09, "work_of_separation_J_per_m2": 0.76, "shortest_distance_across_A": 2.08, "interface_dipole_eV": 3.29}, "standard_errors": {"work_of_separation_J_per_m2": 0.06, "electron_barrier_eV": 0.14, "hole_barrier_eV": 0.14, "interface_dipole_eV": 0.05, "shortest_distance_across_A": 0.05}, "definitions": {"electron_barrier_eV": "The substrate's conduction edge less the Fermi level.", "hole_barrier_eV": "The Fermi level less the substrate's valence edge.", "work_of_separation_J_per_m2": "The energy to part the interface into two relaxed slabs, with the film still strained.", "shortest_distance_across_A": "The shortest distance between an atom of the substrate and one of the film.", "interface_dipole_eV": "How far joining raises the film's levels against the substrate's, from where a common vacuum level puts them.", "standard_errors": "Rough allowances for tied endings, a field in a slab, charge in r²SCAN's bands or a semimetal's gap on the k-mesh. They aren't statistical, and leave out the method's own error."}, "search": ["the learned potential PET-MAD, with D3's dispersion, relaxed 48 placings of 3 pairs of endings, and has a work of separation of 0.85 J/m² for this one", "Ba₃P₂O₈ ends, before relaxing and in one cell of its face, in Ba, O₃ at 0.5 Å, P at 1.1 Å, BaO₂ at 2.6 Å", "Mo₅Si₃ ends, before relaxing and in one cell of its face, in Mo, MoSi at 0.5 Å, Mo₂Si at 0.8 Å, Si at 1.1 Å"], "other_endings": ["in the same DFT with Mo₅Si₃ ending in Mo, Mo at 0.7 Å, MoSi at 1.2 Å, Mo₂Si at 1.5 Å, which ranks 0.01 J/m² behind: electron barrier 2.68 eV, hole barrier 4.37 eV, dipole +3.38 eV and work of separation 0.86 J/m² (its joined cell's furthest atom, of O, moved 0.81 Å)", "in the same DFT with Mo₅Si₃ ending in MoSi, Mo₂Si at 0.4 Å, Si at 0.7 Å, Mo at 1.1 Å, which ranks 0.02 J/m² behind: electron barrier 2.81 eV, hole barrier 4.25 eV, dipole +3.34 eV and work of separation 0.88 J/m² (its joined cell's furthest atom, of O, moved 1.07 Å)", "another pair of endings ties with the first, in this ranking or in the potential's alone, so its values could have come first"], "bonding": "shortest distance across 2.08 Å (Mo–O, the film's atom first); contacts within 1.17 times their covalent radii and 0.7 Å of both atoms' shortest: Mo–O 2.8 per nm² at 2.08–2.16 Å, Mo–Ba 2.8 per nm² at 3.14–3.55 Å, Si–Ba 1.9 per nm² at 3.15–3.52 Å", "structure": {"cell_A": [[0.0, 9.656, 0.0], [-11.15, 0.0, 0.0], [0.0, 0.0, 48.0]], "symbols": "Ba O O O P O Ba O P O O O Ba Ba O O O P O Ba O P O O O Ba Ba O O O P O Ba O P O O O Ba Ba O O O P O Ba O P O O O Ba Ba O O O P O Ba O P O O O Ba Ba O O O P O Ba O P O O O Ba Ba O O O P O Ba O P O O O Ba Ba O O O P O Ba O P O O O Ba Ba O O O P O Ba O P O O O Ba Ba O O O P O Ba O P O O O Ba Ba O O O P O Ba O P O O O Ba Ba O O O P O Ba O P O O O Ba Mo Si Mo Mo Si Mo Si Mo Mo Si Mo Mo Si Mo Si Mo Mo Si Mo Mo Si Mo Si Mo Mo Si Mo Mo Si Mo Si Mo Mo Si Mo Mo Si Mo Si Mo Mo Si Mo Mo Si Mo Si Mo Mo Si Mo Mo Si Mo Si Mo Mo Si Mo Mo Si Mo Si Mo Mo Si Mo Mo Si Mo Si Mo Mo Si Mo Mo Si Mo Si Mo Mo Si Mo Mo Si Mo Si Mo Mo Si Mo Mo Si Mo Si Mo", "substrate_atoms": 156, "positions_from_the_learned_potential_A": [[-2.79, 4.83, 7.38], [-1.53, 2.33, 7.82], [-4.04, 2.34, 7.81], [-2.8, 0.16, 7.81], [-2.79, 1.61, 8.35], [-2.79, 1.6, 9.89], [-5.57, 3.22, 9.85], [-2.79, 4.83, 9.91], [-8.36, 4.83, 11.45], [-4.05, 4.1, 11.97], [-7.1, 4.1, 11.97], [-5.58, 1.45, 11.97], [-2.79, 1.61, 12.51], [-5.58, 3.22, 14.23], [-4.32, 0.73, 14.77], [-1.26, 0.73, 14.77], [-2.79, 3.37, 14.77], [-8.36, 4.83, 15.3], [-5.58, 0.0, 16.84], [-2.79, 1.61, 16.85], [-5.58, 3.22, 16.87], [-5.58, 3.22, 18.4], [-6.83, 2.49, 18.93], [-4.32, 2.49, 18.93], [-5.58, 4.67, 18.93], [-5.58, 0.0, 19.47], [-2.79, 1.61, 21.2], [-4.29, 3.95, 21.8], [-6.84, 3.98, 21.76], [-5.57, 1.79, 21.77], [-5.58, 3.25, 22.3], [-5.61, 3.29, 23.84], [-5.67, 0.01, 23.81], [-3.38, 1.2, 24.4], [-2.89, 1.49, 25.82], [-3.95, 0.91, 26.88], [-1.56, 0.76, 26.07], [-2.77, 2.99, 26.06], [-5.68, 3.38, 26.43], [-5.57, 9.65, 7.38], [-4.32, 7.16, 7.82], [-6.83, 7.17, 7.81], [-5.58, 4.99, 7.81], [-5.58, 6.44, 8.35], [-5.58, 6.43, 9.89], [-8.36, 8.05, 9.85], [-5.57, 9.65, 9.91], [-11.15, 0.0, 11.45], [-6.83, 8.93, 11.97], [-9.89, 8.93, 11.97], [-8.36, 6.28, 11.97], [-5.58, 6.44, 12.51], [-8.36, 8.05, 14.23], [-7.1, 5.56, 14.77], [-4.05, 5.56, 14.77], [-5.58, 8.2, 14.77], [-0.0, -0.0, 15.3], [-8.36, 4.83, 16.84], [-5.58, 6.44, 16.85], [-8.36, 8.05, 16.87], [-8.36, 8.05, 18.4], [-9.62, 7.32, 18.93], [-7.1, 7.32, 18.93], [-8.36, 9.5, 18.93], [-8.36, 4.83, 19.47], [-5.58, 6.44, 21.2], [-7.11, 8.78, 21.63], [-9.65, 8.78, 21.78], [-8.4, 6.61, 21.82], [-8.34, 8.09, 22.27], [-8.24, 8.21, 23.79], [-8.39, 4.84, 23.89], [-5.56, 6.5, 23.75], [-5.59, 6.49, 25.28], [-6.87, 5.82, 25.81], [-4.36, 5.71, 25.82], [-5.52, 7.93, 25.83], [-8.13, 8.23, 26.47], [-8.36, 4.83, 7.38], [-7.11, 2.33, 7.82], [-9.62, 2.34, 7.81], [-8.37, 0.16, 7.81], [-8.36, 1.61, 8.35], [-8.37, 1.6, 9.89], [-11.15, 3.22, 9.85], [-8.36, 4.83, 9.91], [-2.79, 4.83, 11.45], [-9.62, 4.1, 11.97], [-1.53, 4.1, 11.97], [-11.15, 1.45, 11.97], [-8.36, 1.61, 12.51], [-0.0, 3.22, 14.23], [-9.89, 0.73, 14.77], [-6.83, 0.73, 14.77], [-8.36, 3.37, 14.77], [-2.79, 4.83, 15.3], [-11.15, 0.0, 16.84], [-8.36, 1.61, 16.85], [-0.0, 3.22, 16.87], [-0.0, 3.22, 18.4], [-1.26, 2.49, 18.93], [-9.89, 2.49, 18.93], [-11.15, 4.67, 18.93], [-11.15, 0.0, 19.47], [-8.36, 1.61, 21.2], [-9.94, 3.96, 21.77], [-1.31, 3.94, 21.75], [-0.06, 1.76, 21.94], [-0.05, 3.26, 22.33], [-0.09, 3.43, 23.87], [-11.12, 9.48, 23.98], [-8.37, 1.77, 23.79], [-8.36, 1.68, 25.32], [-9.58, 0.86, 25.81], [-7.07, 1.0, 25.83], [-8.45, 3.1, 25.93], [-0.03, 3.01, 26.45], [-11.15, 9.65, 7.38], [-9.89, 7.16, 7.82], [-1.25, 7.17, 7.81], [-0.01, 4.99, 7.81], [-0.0, 6.44, 8.35], [-0.0, 6.43, 9.89], [-2.79, 8.05, 9.85], [-11.15, 9.65, 9.91], [-5.57, 0.0, 11.45], [-1.26, 8.93, 11.97], [-4.32, 8.93, 11.97], [-2.79, 6.28, 11.97], [-11.15, 6.44, 12.51], [-2.79, 8.05, 14.23], [-1.53, 5.56, 14.77], [-9.62, 5.56, 14.77], [-0.0, 8.2, 14.77], [-5.58, -0.0, 15.3], [-2.79, 4.83, 16.84], [-0.0, 6.44, 16.85], [-2.79, 8.05, 16.87], [-2.79, 8.05, 18.4], [-4.05, 7.32, 18.93], [-1.53, 7.32, 18.93], [-2.79, 9.5, 18.93], [-2.79, 4.83, 19.47], [-0.0, 6.44, 21.2], [-1.45, 8.74, 21.78], [-3.96, 8.75, 21.91], [-2.72, 6.55, 21.75], [-2.69, 7.98, 22.34], [-2.51, 7.86, 23.86], [-2.78, 4.8, 23.95], [-10.37, 6.91, 25.02], [-11.03, 6.49, 26.33], [-1.18, 5.74, 26.11], [-10.01, 5.56, 27.09], [-0.09, 7.76, 27.23], [-2.89, 7.89, 26.52], [-1.18, 6.07, 40.62], [-7.49, 6.6, 40.48], [-2.4, 8.86, 40.23], [-5.66, 8.35, 40.33], [-11.03, 8.27, 40.48], [-8.51, 8.92, 39.98], [-9.21, 1.77, 40.15], [-9.83, 6.08, 39.57], [-0.07, 0.71, 38.98], [-0.85, 4.99, 38.38], [-1.4, 7.47, 38.31], [-4.41, 8.2, 38.24], [-10.03, 8.21, 38.15], [-7.41, 7.5, 37.99], [-2.34, 0.2, 37.82], [-8.75, 0.7, 37.41], [-10.07, 6.03, 36.78], [-10.9, 1.75, 36.4], [-0.26, 8.95, 36.13], [-3.26, 8.19, 36.03], [-8.86, 8.21, 36.0], [-6.27, 8.94, 35.92], [-1.17, 6.58, 35.66], [-7.58, 6.03, 35.28], [-8.95, 0.72, 34.61], [-9.78, 5.0, 34.24], [-10.26, 7.47, 33.99], [-2.11, 8.22, 33.86], [-7.67, 8.2, 33.89], [-10.69, 2.63, 33.77], [-0.06, 0.17, 33.49], [-0.87, 5.55, 33.11], [-7.81, 6.05, 32.47], [-8.61, 1.73, 32.08], [-9.11, 8.92, 31.91], [-0.96, 8.22, 31.62], [-6.49, 8.22, 31.74], [-9.54, 4.11, 31.66], [-10.12, 6.61, 31.47], [-10.91, 1.18, 30.95], [-1.08, 5.5, 30.36], [-1.87, 0.17, 29.84], [-8.01, 7.5, 29.92], [-10.82, 8.01, 29.37], [-5.45, 8.23, 29.41], [-2.99, 7.54, 29.74], [-9.06, 0.21, 29.44], [-9.74, 5.58, 29.1], [-6.76, 1.24, 40.62], [-1.91, 1.77, 40.48], [-7.97, 4.03, 40.23], [-0.08, 3.52, 40.33], [-5.45, 3.44, 40.48], [-2.94, 4.09, 39.98], [-3.63, 6.6, 40.15], [-4.26, 1.25, 39.57], [-5.65, 5.54, 38.98], [-6.42, 0.16, 38.38], [-6.97, 2.64, 38.31], [-9.98, 3.37, 38.24], [-4.46, 3.38, 38.15], [-1.84, 2.67, 37.99], [-7.91, 5.02, 37.82], [-3.18, 5.53, 37.41], [-4.5, 1.2, 36.78], [-5.33, 6.58, 36.4], [-5.84, 4.12, 36.13], [-8.83, 3.36, 36.03], [-3.29, 3.38, 36.0], [-0.7, 4.11, 35.92], [-6.74, 1.75, 35.66], [-2.0, 1.2, 35.28], [-3.37, 5.55, 34.61], [-4.2, 0.17, 34.24], [-4.69, 2.65, 33.98], [-7.7, 3.39, 33.88], [-2.1, 3.38, 33.9], [-5.11, 7.47, 33.76], [-5.63, 5.02, 33.51], [-6.45, 0.74, 33.12], [-2.23, 1.22, 32.49], [-3.04, 6.56, 32.11], [-3.55, 4.1, 31.91], [-6.55, 3.41, 31.69], [-0.93, 3.37, 31.77], [-3.99, 8.95, 31.64], [-4.52, 1.74, 31.47], [-5.32, 6.07, 30.92], [-6.66, 0.7, 30.32], [-7.33, 5.02, 29.74], [-2.45, 2.67, 29.9], [-5.31, 3.29, 29.61], [-10.99, 3.35, 29.58], [-8.47, 2.73, 29.68], [-3.46, 5.01, 29.39], [-4.19, 0.86, 28.95]], "relaxed_positions_A": [[-2.79, 4.83, 7.38], [-1.53, 2.33, 7.82], [-4.04, 2.34, 7.81], [-2.8, 0.16, 7.81], [-2.79, 1.61, 8.35], [-2.79, 1.6, 9.89], [-5.57, 3.22, 9.85], [-2.79, 4.83, 9.91], [-8.36, 4.83, 11.45], [-4.05, 4.1, 11.97], [-7.1, 4.1, 11.97], [-5.58, 1.45, 11.97], [-2.79, 1.61, 12.51], [-5.58, 3.22, 14.23], [-4.32, 0.73, 14.77], [-1.26, 0.73, 14.77], [-2.79, 3.37, 14.77], [-8.36, 4.83, 15.3], [-5.58, 0.0, 16.84], [-2.79, 1.61, 16.85], [-5.58, 3.22, 16.87], [-5.58, 3.22, 18.4], [-6.83, 2.49, 18.93], [-4.32, 2.49, 18.93], [-5.58, 4.67, 18.93], [-5.58, 0.0, 19.47], [-2.79, 1.61, 21.2], [-4.3, 3.95, 21.76], [-6.84, 3.98, 21.72], [-5.58, 1.79, 21.73], [-5.59, 3.25, 22.27], [-5.61, 3.27, 23.8], [-5.67, 0.04, 23.81], [-3.34, 1.24, 24.28], [-2.89, 1.5, 25.72], [-3.96, 0.94, 26.76], [-1.56, 0.77, 25.99], [-2.76, 3.01, 25.97], [-5.7, 3.36, 26.42], [-5.57, 9.65, 7.38], [-4.32, 7.16, 7.82], [-6.83, 7.17, 7.81], [-5.58, 4.99, 7.81], [-5.58, 6.44, 8.35], [-5.58, 6.43, 9.89], [-8.36, 8.05, 9.85], [-5.57, 9.65, 9.91], [-11.15, 0.0, 11.45], [-6.83, 8.93, 11.97], [-9.89, 8.93, 11.97], [-8.36, 6.28, 11.97], [-5.58, 6.44, 12.51], [-8.36, 8.05, 14.23], [-7.1, 5.56, 14.77], [-4.05, 5.56, 14.77], [-5.58, 8.2, 14.77], [0.0, 0.0, 15.3], [-8.36, 4.83, 16.84], [-5.58, 6.44, 16.85], [-8.36, 8.05, 16.87], [-8.36, 8.05, 18.4], [-9.62, 7.32, 18.93], [-7.1, 7.32, 18.93], [-8.36, 9.5, 18.93], [-8.36, 4.83, 19.47], [-5.58, 6.44, 21.2], [-7.1, 8.79, 21.6], [-9.64, 8.77, 21.76], [-8.39, 6.61, 21.78], [-8.33, 8.09, 22.24], [-8.21, 8.21, 23.76], [-8.4, 4.85, 23.89], [-5.53, 6.46, 23.73], [-5.57, 6.48, 25.26], [-6.87, 5.82, 25.78], [-4.36, 5.71, 25.83], [-5.51, 7.93, 25.78], [-8.14, 8.21, 26.44], [-8.36, 4.83, 7.38], [-7.11, 2.33, 7.82], [-9.62, 2.34, 7.81], [-8.37, 0.16, 7.81], [-8.36, 1.61, 8.35], [-8.37, 1.6, 9.89], [-11.15, 3.22, 9.85], [-8.36, 4.83, 9.91], [-2.79, 4.83, 11.45], [-9.62, 4.1, 11.97], [-1.53, 4.1, 11.97], [-11.15, 1.45, 11.97], [-8.36, 1.61, 12.51], [0.0, 3.22, 14.23], [-9.89, 0.73, 14.77], [-6.83, 0.73, 14.77], [-8.36, 3.37, 14.77], [-2.79, 4.83, 15.3], [-11.15, 0.0, 16.84], [-8.36, 1.61, 16.85], [0.0, 3.22, 16.87], [0.0, 3.22, 18.4], [-1.26, 2.49, 18.93], [-9.89, 2.49, 18.93], [-11.15, 4.67, 18.93], [-11.15, 0.0, 19.47], [-8.36, 1.61, 21.2], [-9.93, 3.97, 21.74], [-1.3, 3.95, 21.72], [-0.05, 1.77, 21.9], [-0.04, 3.26, 22.31], [-0.07, 3.44, 23.83], [-11.13, 9.48, 23.96], [-8.37, 1.74, 23.75], [-8.38, 1.67, 25.29], [-9.6, 0.86, 25.78], [-7.09, 0.99, 25.8], [-8.45, 3.1, 25.87], [-0.06, 3.02, 26.45], [-11.15, 9.65, 7.38], [-9.89, 7.16, 7.82], [-1.25, 7.17, 7.81], [-0.01, 4.99, 7.81], [-0.0, 6.44, 8.35], [-0.0, 6.43, 9.89], [-2.79, 8.05, 9.85], [-11.15, 9.65, 9.91], [-5.57, 0.0, 11.45], [-1.26, 8.93, 11.97], [-4.32, 8.93, 11.97], [-2.79, 6.28, 11.97], [-11.15, 6.44, 12.51], [-2.79, 8.05, 14.23], [-1.53, 5.56, 14.77], [-9.62, 5.56, 14.77], [0.0, 8.2, 14.77], [-5.58, 0.0, 15.3], [-2.79, 4.83, 16.84], [0.0, 6.44, 16.85], [-2.79, 8.05, 16.87], [-2.79, 8.05, 18.4], [-4.05, 7.32, 18.93], [-1.53, 7.32, 18.93], [-2.79, 9.5, 18.93], [-2.79, 4.83, 19.47], [0.0, 6.44, 21.2], [-1.46, 8.76, 21.73], [-3.98, 8.75, 21.86], [-2.72, 6.56, 21.7], [-2.7, 7.99, 22.29], [-2.52, 7.87, 23.82], [-2.81, 4.81, 23.94], [-10.39, 6.88, 24.86], [-11.01, 6.47, 26.2], [-1.19, 5.76, 26.03], [-9.98, 5.54, 26.94], [-0.01, 7.76, 27.09], [-2.87, 7.92, 26.5], [-1.17, 6.05, 40.62], [-7.48, 6.57, 40.48], [-2.39, 8.83, 40.23], [-5.65, 8.32, 40.33], [-11.02, 8.24, 40.48], [-8.51, 8.89, 39.98], [-9.2, 1.75, 40.15], [-9.82, 6.06, 39.57], [-0.06, 0.68, 38.98], [-0.84, 4.96, 38.38], [-1.39, 7.45, 38.3], [-4.4, 8.17, 38.24], [-10.02, 8.18, 38.15], [-7.41, 7.47, 37.98], [-2.33, 0.17, 37.82], [-8.75, 0.68, 37.41], [-10.06, 6.0, 36.78], [-10.89, 1.72, 36.39], [-0.25, 8.92, 36.13], [-3.25, 8.17, 36.03], [-8.86, 8.18, 36.0], [-6.26, 8.91, 35.92], [-1.16, 6.55, 35.66], [-7.57, 6.01, 35.28], [-8.94, 0.7, 34.61], [-9.77, 4.98, 34.24], [-10.27, 7.44, 34.0], [-2.08, 8.2, 33.83], [-7.67, 8.17, 33.87], [-10.69, 2.59, 33.76], [-0.06, 0.13, 33.46], [-0.88, 5.52, 33.14], [-7.8, 6.02, 32.47], [-8.61, 1.74, 32.07], [-9.12, 8.91, 31.87], [-0.95, 8.21, 31.56], [-6.48, 8.2, 31.73], [-9.55, 4.14, 31.65], [-10.13, 6.6, 31.46], [-10.94, 1.17, 30.94], [-1.09, 5.49, 30.33], [-1.96, 0.14, 29.87], [-8.0, 7.47, 29.91], [-10.76, 7.8, 29.22], [-5.43, 8.23, 29.4], [-2.96, 7.46, 29.78], [-9.07, 0.16, 29.43], [-9.78, 5.58, 29.01], [-6.75, 1.22, 40.62], [-1.9, 1.74, 40.48], [-7.96, 4.0, 40.23], [-0.07, 3.49, 40.33], [-5.44, 3.41, 40.48], [-2.93, 4.06, 39.98], [-3.62, 6.58, 40.15], [-4.25, 1.23, 39.57], [-5.64, 5.51, 38.98], [-6.41, 0.14, 38.38], [-6.96, 2.62, 38.3], [-9.97, 3.34, 38.24], [-4.45, 3.35, 38.15], [-1.83, 2.64, 37.98], [-7.9, 5.0, 37.82], [-3.17, 5.51, 37.41], [-4.49, 1.17, 36.78], [-5.32, 6.55, 36.39], [-5.83, 4.1, 36.13], [-8.82, 3.34, 36.03], [-3.28, 3.35, 36.0], [-0.69, 4.08, 35.92], [-6.73, 1.72, 35.66], [-1.99, 1.18, 35.28], [-3.36, 5.53, 34.61], [-4.19, 0.15, 34.24], [-4.7, 2.62, 33.99], [-7.68, 3.36, 33.86], [-2.11, 3.35, 33.88], [-5.11, 7.42, 33.76], [-5.63, 4.98, 33.48], [-6.46, 0.7, 33.12], [-2.25, 1.2, 32.48], [-3.03, 6.58, 32.13], [-3.53, 4.11, 31.87], [-6.55, 3.39, 31.65], [-0.93, 3.35, 31.75], [-4.0, 9.0, 31.63], [-4.52, 1.77, 31.44], [-5.32, 6.08, 30.95], [-6.68, 0.69, 30.32], [-7.35, 5.0, 29.75], [-2.43, 2.64, 29.88], [-5.32, 3.22, 29.54], [-10.99, 3.35, 29.57], [-8.46, 2.68, 29.69], [-3.47, 4.97, 29.34], [-4.25, 0.92, 28.89]], "largest_force_eV_per_A": 0.076}, "notes_on_the_results": {"warnings": ["The joined cell has rearranged, moving an atom of O in Ba₃P₂O₈ by 1.3 Å, and another search could end elsewhere."]}, "run_times": ["structure search with the learned potential PET-MAD and D3 (252 atoms): 796 s on 16 vCPUs (Intel Xeon).", "r²SCAN+rVV10 potentials and edges of a bulk crystal in our DFT code (13 atoms): 5 s on 16 vCPUs (AMD EPYC).", "HSE06 band edges of a bulk crystal in our DFT code (13 atoms): 21 s on 16 vCPUs (Intel Xeon).", "r²SCAN+rVV10 relaxation of a slab in our DFT code, 3 runs (252 atoms): 2,569 to 5,298 s each on 16 vCPUs (AMD EPYC, Intel Xeon).", "r²SCAN+rVV10 single point of a slab in our DFT code, 3 runs (252 atoms): 383 to 567 s each on 60 vCPUs (AMD EPYC).", "r²SCAN+rVV10 relaxation of a slab in our DFT code, 6 runs (96 to 252 atoms): 102 to 1,457 s each on 16 vCPUs (AMD EPYC, Intel Xeon).", "r²SCAN+rVV10 single point of a slab in our DFT code, 4 runs (96 to 156 atoms): 138 to 330 s each on 16 vCPUs (AMD EPYC, Intel Xeon)."]}